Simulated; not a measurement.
{"property": "how strain changes a point defect's energies", "host": "zinc-blende GaAs", "formula": "GaAs", "defect": "Si on a site of As", "symbol": "Si_As", "method": "Plane-wave PAW DFT, in a supercell of 256 sites with one k-point away from Γ, Gaussian smearing of 0.01 eV and no symmetry, at 0 K and without vibrations, dispersion or spin–orbit coupling. Each charge starts from its own lowest site, structure and spin, which a search of many sites, rebonded shapes and random moves had found in r²SCAN and HSE06, without strain and with an older build. HSE06 relaxed the atoms to 0.005 eV/Å without strain, and to 0.01 at each strain of the series. DD-r²SCAN and r²SCAN each moved the atoms again, without strain. Each method has its own lattice and elastic constants, and its cutoff's middle is 390 eV in HSE06, 450 eV in DD-r²SCAN and 450 eV in r²SCAN. DD-r²SCAN is a dielectric-dependent global hybrid on r²SCAN, whose 8.6% of exact exchange is the inverse of r²SCAN's optical permittivity. G₀W₀ gives only the slope of the host's gap, on r²SCAN's orbitals and lattice and among 6×6×6 k-points, and warned that its gap or screening isn't converged. Each relaxed cell was searched for lower electronic states. A strained one starts from the unstrained structure and magnetic order, so another form may come lower under strain. Dipoles come from the stress less the perfect supercell's, averaged over the defect's own symmetry. Charged formation energies have Kumagai and Oba's correction, with r²SCAN's static permittivity and its slope in the strain. Their dipoles take the band edge's own slope, in place of the program's estimated offset.", "known_error": "Against measurements, and as a share of their mean size, HSE06 missed the volumes of 12 dopants in Si, Ge, GaAs and diamond by 20% on average, the pressure shifts of 16 levels in Si, Ge, GaAs and InP by 19%, and the traceless dipoles of 6 defects in Si and diamond by 26%, with every clear sign right. Most of those levels' shifts are largely the band's own. No other host was checked, and so no oxide or nitride.", "definitions": "Strain and stress are positive in tension. The conventional cell's a lies along x and its b in the plane of x and y, and tensors are listed as xx, yy, zz, yz, xz and xy. The elastic dipole is minus the formation energy's slope in the strain, with the atoms' chemical potentials fixed. The relaxation volume is that energy's slope in the pressure, where 1 Å³ is 6.24 meV/GPa. It's the crystal's change of volume at a fixed number of sites. An atom's listed neighbours are only its nearest, and may leave out bonds that are over about a tenth longer. A charged defect's values depend on where its electrons go, and have the Fermi level tied to the valence band's top unless they name the conduction band. Where a strain splits either edge, dipoles and slopes take its mean, while the series takes the highest valence state and the lowest conduction one. Under biaxial strain the crystal is a film on the named plane with a free face, and under uniaxial stress a bar along the named direction with free sides, both by linear elasticity.", "notes": [], "host_crystal": {"space_group": "F-43m", "a_b_c_Å": {"HSE06": [5.684, 5.684, 5.684], "DD-r²SCAN": [5.658, 5.658, 5.658], "r²SCAN": [5.668, 5.668, 5.668]}, "volume_per_atom_Å3": {"HSE06": 22.95, "DD-r²SCAN": 22.64, "r²SCAN": 22.76}, "bulk_modulus_GPa": {"HSE06": 72, "DD-r²SCAN": 75, "r²SCAN": 72}, "elastic_constants_in_HSE06_GPa": {"C11": 117, "C12": 50, "C44": 60}, "band_gap_eV": {"HSE06": 1.28, "DD-r²SCAN": 1.4, "r²SCAN": 0.96}, "gap_under_pressure_meV_per_GPa": {"HSE06": 117.0, "DD-r²SCAN": 113.9, "r²SCAN": 110.7, "G₀W₀": 123.9}, "dipole_to_add_per_unit_charge_for_the_conduction_band_in_HSE06_eV": [8.4, 8.4, 8.4, 0.0, 0.0, 0.0]}, "states": [{"charge": -1, "net_spin_μB": 0, "structure_in_HSE06": {"point_group_within_0.04_Å": "-43m", "in_words": "One Si has 4 Ga at 2.38 Å, and lies on a site of As, which in the perfect crystal has 4 neighbours at a mean 2.46 Å.", "nearest_atoms_Å": ["Si 0.00 0.00 0.00", "Ga 1.38 -1.38 -1.38", "Ga -1.38 1.38 -1.38", "Ga -1.38 -1.38 1.38", "Ga 1.38 1.38 1.38"]}, "Bader_charges_and_volumes_in_HSE06": "Si -0.27 e and 24.0 Å³; the perfect host's As -0.82 e and 29.4 Å³; the perfect host's Ga +0.82 e and 16.5 Å³", "elastic_dipole_eV": {"HSE06": [-0.3, -0.3, -0.3, 0.0, 0.0, 0.0], "DD-r²SCAN": [-0.3, -0.3, -0.3, 0.0, 0.0, 0.0], "r²SCAN": [-0.5, -0.5, -0.5, 0.0, 0.0, 0.0]}, "relaxation_volume_Å3": {"HSE06": -0.7, "DD-r²SCAN": -0.7, "r²SCAN": -1.1}, "relaxation_volume_with_the_Fermi_level_at_the_conduction_band_Å3": {"HSE06": -19.5, "DD-r²SCAN": -19.0, "r²SCAN": -18.8}, "slopes_of_the_formation_energy": {"meV_per_%_of_biaxial_strain": {"(0 0 1)": {"HSE06": 4, "DD-r²SCAN": 4, "r²SCAN": 6}}, "meV_per_%_of_strain_under_uniaxial_stress": {"[1 1 0]": {"HSE06": 2, "DD-r²SCAN": 2, "r²SCAN": 3}}}}], "agreement_of_the_methods": "Each of the defect's volumes and slopes has 3 methods. Of the 2 that aren't close to zero, they agree on every sign, and their range is a median 18% of the largest size.", "series_in_HSE06": {"hydrostatic_pressure": {"volume_change_%": [-1.5, 0.0, 1.5], "pressure_GPa": [1.12, 0.0, -1.04], "band_gap_eV": [1.413, 1.285, 1.158], "charge_-1": {"change_in_formation_energy_meV": [-5, 0, 3], "mean_distance_from_Si_to_its_4_nearest_Ga_Å": [2.369, 2.381, 2.393]}}, "biaxial_strain_on_(0 0 1)": {"strain_%": [-2.0, -1.0, 0.0, 1.0, 2.0], "stress_GPa": [-2.67, -1.29, 0.0, 1.2, 2.32], "volume_change_per_unit_strain": 1.15, "band_gap_eV": [1.392, 1.342, 1.285, 1.114, 0.947], "rise_of_the_valence_top_beyond_its_mean_slope_meV": [82, 39, 0, 72, 141], "what_spin–orbit_coupling_would_add_to_that_rise_meV": [1, 1, 0, -29, -48], "charge_-1": {"change_in_formation_energy_meV": [-90, -42, 0, -69, -134], "mean_distance_from_Si_to_its_4_nearest_Ga_Å": [2.365, 2.373, 2.381, 2.39, 2.399]}}, "uniaxial_stress_along_[1 1 0]": {"strain_%": [-1.0, 0.0, 1.0], "stress_GPa": [-1.25, 0.0, 1.19], "volume_change_per_unit_strain": 0.56, "band_gap_eV": [1.27, 1.285, 1.2], "rise_of_the_valence_top_beyond_its_mean_slope_meV": [59, 0, 34], "what_spin–orbit_coupling_would_add_to_that_rise_meV": [-24, 0, -7], "charge_-1": {"change_in_formation_energy_meV": [-61, 0, -33], "mean_distance_from_Si_to_its_4_nearest_Ga_Å": [2.377, 2.381, 2.386]}}}, "run_times": ["HSE06 relaxation and search for lower states of the perfect supercell, in the DFT code (256 atoms): 90 s on one H200.", "HSE06 relaxation and search for lower states, in the DFT code (256 atoms): 88 s on one H200.", "HSE06 relaxations and searches for lower states under strain of the perfect supercell, in the DFT code, 3 runs (256 atoms): 169 to 311 s each on one H200.", "HSE06 relaxations and searches for lower states under strain, in the DFT code (256 atoms): 682 s on one H100.", "DD-r²SCAN relaxation and search for lower states of the perfect supercell, in the DFT code (256 atoms): 122 s on one H200.", "DD-r²SCAN relaxation and search for lower states, in the DFT code (256 atoms): 118 s on one H200.", "r²SCAN relaxation and search for lower states of the perfect supercell, in the DFT code (256 atoms): 281 s on 32 vCPUs (AMD EPYC).", "r²SCAN relaxation and search for lower states, in the DFT code (256 atoms): 341 s on 32 vCPUs (AMD EPYC)."]}